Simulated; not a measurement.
{"material": "Pmmn CuTe(001) on C2/c Y₂SiO₅(11-1)", "family": "metals on semiconductors and insulators", "design": {"substrate": "Y2SiO5", "film": "CuTe", "fit": 1}, "method": "One abrupt interface between two stoichiometric slabs in vacuum, at 0 K, with the film strained to the substrate. Indices are on the axes of each space group's standard setting. Each crystal was relaxed beforehand in r²SCAN+rVV10 in VASP. The learned potential PET-MAD ranked its faces and endings, and with D3 chose the arrangement, and but for magnetic metals and some other magnets set the film's thinning and inner displacements and each slab's far face, which DFT holds as they are. r²SCAN+rVV10 in our DFT code (PAW, 480 eV, dipole correction) relaxed up to 6 Å on each side of the interface, and the same atoms of each slab alone, for up to three pairs of endings. The values are those of the pair with the highest work of separation less the cost of its two cuts, which is the potential's less what the bare slabs gain in DFT. Band edges are those of the unstrained bulk crystals in HSE06, plus any spin–orbit shift from r²SCAN in VASP, lined up by the atoms' potentials in each slab's middle, and followed to the interface along any field there.", "check_against_measurements": {"summary": "The barriers were compared with published measurements on 249 pairs, whatever face was measured and with a pair's two barriers related by its measured gap, and were 0.45 eV off for electrons and 0.53 for holes (root mean square), with the largest misses on wide gaps. Their differences between two substrates under one metal beat predicting none, though for electrons only narrowly without the gaps of over 5 eV, but those between two metals on one substrate didn't: they were 0.44 eV off against 0.38, though 70% of those measured at 0.2 eV or more had the right sign. The works were compared with those of 62 pairs, mostly from liquid drops on ceramics or glass and then raised by 28% (the median by which the solid metals' calculated surface energies exceed their liquids' measured surface tensions), and were 0.76 J/m² too high on average, most of all on nitrides, SiC and diamond, and their differences were worse than predicting none (1.04 against 0.54 J/m²). The dipole is unchecked. Where two metals' barriers were calculated to differ by 0.65 eV or more, the measured difference was typically a third of that, so a ranking of metals is the calculation's, and may not hold in real contacts. The 25 electron barriers that were calculated at 0.6 eV or less, with 1.5 eV or more for holes, were 0.5 eV too low on average. About a fifth of the library was added after this comparison: most of its magnets, ordered alloys and semimetals, every crystal of over 24 atoms, and those with Pr, Nd or a noble gas. Eleven electron barriers with those metals, seven of them Cr's, were then 0.77 eV off, or 0.43 without Cr on BN, which was 2.2 eV too low. Three more were stopped unfinished.", "properties": {"electron barrier": {"bar": "missed, with an error in a change of substrate of 0.63 eV, against a bar of 0.40 and 1.31 for predicting no change", "least_change_taken_as_resolved": "0.65 eV"}, "hole barrier": {"bar": "missed, with an error in a change of substrate of 0.80 eV, against a bar of 0.40 and 1.71 for predicting no change", "least_change_taken_as_resolved": "0.8 eV"}}, "failed": {"a barrier's change between two metals on one substrate": "an error of 0.44 eV, against a bar of 0.40 and 0.38 for predicting no change", "work of separation": "an error in a change of 1.04 J/m², against a bar of 0.45 and 0.54 for predicting no change"}}, "warnings": ["Only those faces of Y₂SiO₅ that have small cells were tried, so it may have one of lower energy.", "Nothing tests how far the two crystals would react in time, or whether this interface could be grown. Other faces, endings or oxygen contents can give very different values."], "caution": "Some of these results are doubtful; see the notes after them.", "substrate": {"formula": "Y2SiO5", "space_group": "C2/c", "lattice_lengths_A": [14.412, 6.704, 10.377], "face": "(11-1)", "cells_in_the_ending": 1, "outer_planes_before_relaxing": "YO₂, YSiO₃ at 0.9 Å, Y₂O at 1.6 Å, O₂ at 2.1 Å (the cut goes through a plane of YO₃, and leaves it partly filled, with YO₂)", "on_the_relaxed_bare_face": "each element's outermost atom lies at a depth of 0.0 Å for O, 0.3 Å for Y and 1.0 Å for Si", "hse06_gap_eV": 6.56, "r2scan_rvv10_gap_without_spin_orbit_coupling_eV": 5.42, "spin_orbit_coupling_included": true, "bare_ionisation_energy_eV": 6.91, "bare_electron_affinity_eV": 0.35}, "film": {"formula": "CuTe", "space_group": "Pmmn", "lattice_lengths_A": [3.195, 3.984, 7.101], "face": "(001)", "cells_in_the_ending": 1, "outer_planes_before_relaxing": "Te, Cu at 1.7 Å, Cu at 2.2 Å", "on_the_relaxed_bare_face": "each element's outermost atom lies at a depth of 0.0 Å for Te and 1.7 Å for Cu", "note": "The lattice lengths are the unstrained crystal's, and the bare levels the strained film's.", "bare_work_function_eV": 4.69}, "fit": "6 cells of CuTe(001) on 1 of Y₂SiO₅(11-1), with [010] along [1-10], in 75.9 Å² and 176 atoms; the film is strained by +0.2% and −0.9% in the plane and +0.0% along its normal", "values": {"electron_barrier_eV": 4.15, "hole_barrier_eV": 2.41, "work_of_separation_J_per_m2": 0.42, "shortest_distance_across_A": 2.8, "interface_dipole_eV": 0.19}, "standard_errors": {}, "definitions": {"electron_barrier_eV": "The substrate's conduction edge less the Fermi level.", "hole_barrier_eV": "The Fermi level less the substrate's valence edge.", "work_of_separation_J_per_m2": "The energy to part the interface into two relaxed slabs, with the film still strained.", "shortest_distance_across_A": "The shortest distance between an atom of the substrate and one of the film.", "interface_dipole_eV": "How far joining raises the film's levels against the substrate's, from where a common vacuum level puts them."}, "search": ["the learned potential PET-MAD, with D3's dispersion, relaxed 32 placings, and has a work of separation of 0.46 J/m² for this one", "Y₂SiO₅ ends, before relaxing and in one cell of its face, in YO₂, YSiO₃ at 0.9 Å, Y₂O at 1.6 Å, O₂ at 2.1 Å (the cut goes through a plane of YO₃, and leaves it partly filled, with YO₂)", "CuTe ends, before relaxing and in one cell of its face, in Te, Cu at 1.7 Å, Cu at 2.2 Å"], "other_endings": [], "bonding": "shortest distance across 2.80 Å (Te–O, the film's atom first); contacts within 1.17 times their covalent radii and 0.7 Å of both atoms' shortest: Te–Y 4.0 per nm² at 3.36–3.45 Å", "structure": {"cell_A": [[7.948, 0.0, 0.0], [-0.104, 9.545, 0.0], [0.0, 0.0, 48.0]], "symbols": "O O Y O O Y O Si O Y Y O O O Si O O Si O O O Y Y O Si O Y O O Y O O O O Y O O Y O Si O Y Y O O O Si O O Si O O O Y Y O Si O Y O O Y O O O O Y O O Y O Si O Y Y O O O Si O O Si O O O Y Y O Si O Y O O Y O O O O Y O O Y O Si O Y Y O O O Si O O Si O O O Y Y O Si O Y O O Y O O Te Cu Cu Te Te Cu Cu Te Te Cu Cu Te Te Cu Cu Te Te Cu Cu Te Te Cu Cu Te Te Cu Cu Te Te Cu Cu Te Te Cu Cu Te Te Cu Cu Te Te Cu Cu Te Te Cu Cu Te", "substrate_atoms": 128, "positions_from_the_learned_potential_A": [[3.55, 8.67, 6.51], [0.92, 3.66, 6.68], [4.08, 6.62, 6.83], [0.16, 1.09, 7.61], [2.62, 1.52, 7.28], [1.41, 8.83, 7.37], [5.45, 4.92, 7.3], [1.23, 2.33, 7.53], [2.19, 6.56, 7.71], [4.39, 0.55, 8.09], [0.46, 5.21, 8.14], [7.53, 7.51, 8.14], [4.87, 7.45, 8.66], [5.33, 2.5, 8.65], [5.3, 4.13, 8.71], [1.17, 2.96, 9.07], [2.55, 8.98, 9.21], [6.35, 7.93, 9.19], [6.09, 9.52, 9.42], [6.7, 4.43, 9.56], [4.0, 4.66, 9.55], [3.17, 6.75, 10.07], [7.22, 1.97, 9.97], [1.36, 5.56, 10.23], [2.29, 0.06, 10.69], [6.56, 7.28, 10.67], [2.39, 3.55, 10.81], [0.72, 0.31, 10.86], [3.17, 1.41, 10.86], [7.48, 5.4, 11.48], [2.82, 8.43, 11.62], [0.4, 3.33, 11.74], [6.28, 1.48, 11.98], [3.73, 5.92, 12.14], [7.01, 8.9, 12.22], [3.51, 3.38, 12.82], [5.94, 4.47, 12.83], [4.28, 1.24, 12.85], [0.18, 7.06, 12.93], [4.36, 4.74, 13.07], [5.17, 8.8, 13.43], [7.34, 2.8, 13.62], [3.34, 7.6, 13.68], [2.6, 0.2, 13.99], [7.85, 0.33, 14.15], [0.32, 4.82, 14.34], [0.21, 6.44, 14.44], [4.05, 5.29, 14.58], [5.45, 1.88, 14.7], [1.34, 0.72, 14.84], [1.23, 2.35, 14.95], [1.64, 6.84, 15.14], [6.89, 6.97, 15.3], [6.05, 9.11, 15.61], [2.15, 4.36, 15.66], [4.22, 7.9, 15.85], [5.13, 2.43, 16.22], [1.37, 0.11, 16.35], [5.22, 5.93, 16.43], [3.56, 2.69, 16.46], [5.99, 3.79, 16.46], [2.38, 7.8, 17.07], [5.77, 1.24, 17.15], [3.21, 5.69, 17.31], [1.16, 3.86, 17.57], [6.56, 8.31, 17.73], [2.0, 1.74, 17.81], [6.33, 5.76, 18.42], [0.82, 6.86, 18.42], [7.1, 3.62, 18.45], [3.01, 9.44, 18.53], [7.19, 7.12, 18.66], [0.16, 1.64, 19.02], [2.22, 5.19, 19.21], [6.28, 0.44, 19.27], [5.43, 2.58, 19.58], [2.73, 2.71, 19.74], [3.15, 7.2, 19.93], [3.04, 8.83, 20.03], [6.87, 7.67, 20.17], [0.33, 4.26, 20.29], [4.17, 3.11, 20.43], [4.06, 4.73, 20.54], [4.47, 9.22, 20.73], [1.77, 9.35, 20.89], [1.03, 1.95, 21.2], [4.98, 6.75, 21.25], [7.15, 0.74, 21.45], [0.01, 4.81, 21.81], [4.19, 2.49, 21.94], [0.1, 8.31, 22.02], [6.39, 5.07, 22.05], [0.87, 6.17, 22.05], [5.31, 0.65, 22.66], [0.65, 3.63, 22.74], [6.04, 8.07, 22.9], [3.97, 6.22, 23.13], [1.54, 1.12, 23.27], [4.84, 4.15, 23.4], [1.19, 8.14, 24.03], [3.65, 9.22, 23.97], [1.98, 5.98, 24.06], [5.75, 2.27, 24.2], [2.09, 9.49, 24.19], [3.01, 3.99, 24.64], [5.09, 7.58, 24.91], [1.19, 2.79, 24.85], [0.37, 4.91, 25.29], [5.61, 5.1, 25.32], [6.23, 0.03, 25.43], [5.96, 1.62, 25.68], [1.87, 0.56, 25.68], [3.19, 6.57, 25.79], [7.02, 5.41, 26.16], [6.96, 7.04, 26.22], [7.42, 2.12, 26.22], [4.76, 2.04, 26.71], [3.89, 4.29, 26.72], [0.0, 8.99, 26.73], [2.13, 3.0, 27.12], [3.15, 7.23, 27.31], [6.9, 4.63, 27.56], [2.97, 0.75, 27.57], [1.74, 7.97, 27.61], [4.19, 8.49, 27.19], [0.25, 2.91, 28.12], [3.56, 5.92, 28.17], [0.77, 0.83, 28.28], [4.24, 7.74, 41.49], [6.23, 7.74, 39.82], [4.26, 6.16, 39.3], [6.25, 6.15, 37.64], [4.25, 7.72, 34.6], [6.22, 7.67, 32.92], [4.26, 6.17, 32.3], [6.24, 6.19, 30.64], [0.27, 7.74, 41.49], [2.26, 7.74, 39.82], [0.29, 6.16, 39.3], [2.27, 6.15, 37.64], [0.26, 7.76, 34.58], [2.26, 7.62, 32.97], [0.26, 6.19, 32.35], [2.24, 6.18, 30.68], [4.31, 1.38, 41.49], [6.3, 1.38, 39.82], [4.23, 9.34, 39.3], [6.21, 9.33, 37.64], [4.32, 1.36, 34.52], [6.32, 1.28, 32.86], [4.24, 9.23, 32.39], [6.18, 9.26, 30.67], [0.34, 1.38, 41.49], [2.33, 1.38, 39.82], [0.25, 9.34, 39.3], [2.24, 9.33, 37.64], [0.35, 1.35, 34.52], [2.33, 1.32, 32.85], [0.23, 9.25, 32.33], [2.27, 9.25, 30.74], [4.28, 4.56, 41.49], [6.26, 4.56, 39.82], [4.3, 2.98, 39.3], [6.28, 2.97, 37.64], [4.27, 4.58, 34.56], [6.26, 4.69, 32.89], [4.29, 3.02, 32.44], [6.27, 2.96, 30.77], [0.3, 4.56, 41.49], [2.29, 4.56, 39.82], [0.32, 2.98, 39.3], [2.31, 2.97, 37.64], [0.27, 4.56, 34.57], [2.27, 4.71, 32.93], [0.33, 3.0, 32.42], [2.33, 3.04, 30.76]], "relaxed_positions_A": [[3.55, 8.67, 6.51], [0.92, 3.66, 6.68], [4.08, 6.62, 6.83], [0.16, 1.09, 7.61], [2.62, 1.52, 7.28], [1.41, 8.83, 7.37], [5.45, 4.92, 7.3], [1.23, 2.33, 7.53], [2.19, 6.56, 7.71], [4.39, 0.55, 8.09], [0.46, 5.21, 8.14], [7.53, 7.51, 8.14], [4.87, 7.45, 8.66], [5.33, 2.5, 8.65], [5.3, 4.13, 8.71], [1.17, 2.96, 9.07], [2.55, 8.98, 9.21], [6.35, 7.93, 9.19], [6.09, 9.52, 9.42], [6.7, 4.43, 9.56], [4.0, 4.66, 9.55], [3.17, 6.75, 10.07], [7.22, 1.97, 9.97], [1.36, 5.56, 10.23], [2.29, 0.06, 10.69], [6.56, 7.28, 10.67], [2.39, 3.55, 10.81], [0.72, 0.31, 10.86], [3.17, 1.41, 10.86], [7.48, 5.4, 11.48], [2.82, 8.43, 11.62], [0.4, 3.33, 11.74], [6.28, 1.48, 11.98], [3.73, 5.92, 12.14], [7.01, 8.9, 12.22], [3.51, 3.38, 12.82], [5.94, 4.47, 12.83], [4.28, 1.24, 12.85], [0.18, 7.06, 12.93], [4.36, 4.74, 13.07], [5.17, 8.8, 13.43], [7.34, 2.8, 13.62], [3.34, 7.6, 13.68], [2.6, 0.2, 13.99], [7.85, 0.33, 14.15], [0.32, 4.82, 14.34], [0.21, 6.44, 14.44], [4.05, 5.29, 14.58], [5.45, 1.88, 14.7], [1.34, 0.72, 14.84], [1.23, 2.35, 14.95], [1.64, 6.84, 15.14], [6.89, 6.97, 15.3], [6.05, 9.11, 15.61], [2.15, 4.36, 15.66], [4.22, 7.9, 15.85], [5.13, 2.43, 16.22], [1.37, 0.11, 16.35], [5.22, 5.93, 16.43], [3.56, 2.69, 16.46], [5.99, 3.79, 16.46], [2.38, 7.8, 17.07], [5.77, 1.24, 17.15], [3.21, 5.69, 17.31], [1.16, 3.86, 17.57], [6.56, 8.31, 17.73], [2.0, 1.74, 17.81], [6.33, 5.76, 18.42], [0.82, 6.86, 18.42], [7.1, 3.62, 18.45], [3.01, 9.44, 18.53], [7.19, 7.12, 18.66], [0.16, 1.64, 19.02], [2.22, 5.19, 19.21], [6.28, 0.44, 19.27], [5.43, 2.58, 19.58], [2.73, 2.71, 19.74], [3.15, 7.2, 19.93], [3.04, 8.83, 20.03], [6.87, 7.67, 20.17], [0.33, 4.26, 20.29], [4.17, 3.11, 20.43], [4.06, 4.73, 20.54], [4.47, 9.22, 20.73], [1.77, 9.35, 20.89], [1.03, 1.95, 21.2], [4.98, 6.75, 21.25], [7.15, 0.74, 21.45], [0.01, 4.81, 21.81], [4.19, 2.49, 21.94], [0.1, 8.31, 22.02], [6.39, 5.07, 22.05], [0.87, 6.17, 22.05], [5.31, 0.65, 22.66], [0.65, 3.63, 22.74], [6.04, 8.07, 22.9], [3.97, 6.23, 23.14], [1.55, 1.12, 23.27], [4.83, 4.15, 23.38], [1.18, 8.15, 24.06], [3.65, 9.21, 23.98], [1.99, 6.0, 24.06], [5.74, 2.27, 24.2], [2.09, 9.5, 24.19], [3.02, 4.0, 24.65], [5.1, 7.57, 24.88], [1.2, 2.81, 24.83], [0.38, 4.92, 25.31], [5.62, 5.11, 25.3], [6.22, 0.03, 25.44], [5.97, 1.63, 25.67], [1.88, 0.58, 25.68], [3.21, 6.57, 25.81], [7.02, 5.41, 26.15], [6.97, 7.05, 26.22], [7.44, 2.12, 26.21], [4.78, 2.06, 26.72], [3.91, 4.32, 26.71], [0.01, 8.99, 26.7], [2.16, 3.02, 27.14], [3.15, 7.25, 27.32], [6.88, 4.64, 27.57], [2.97, 0.78, 27.54], [1.72, 7.95, 27.61], [4.18, 8.51, 27.24], [0.26, 2.92, 28.09], [3.58, 5.94, 28.2], [0.79, 0.84, 28.29], [4.21, 7.72, 41.6], [6.2, 7.72, 39.94], [4.24, 6.13, 39.41], [6.22, 6.13, 37.76], [4.23, 7.7, 34.62], [6.19, 7.62, 32.93], [4.22, 6.19, 32.28], [6.2, 6.12, 30.62], [0.24, 7.72, 41.6], [2.23, 7.72, 39.94], [0.26, 6.13, 39.41], [2.25, 6.13, 37.76], [0.22, 7.71, 34.6], [2.23, 7.56, 32.98], [0.23, 6.21, 32.32], [2.21, 6.14, 30.64], [4.28, 1.35, 41.6], [6.27, 1.36, 39.94], [4.2, 9.32, 39.41], [6.18, 9.31, 37.76], [4.31, 1.34, 34.53], [6.29, 1.24, 32.87], [4.21, 9.16, 32.4], [6.17, 9.26, 30.7], [0.31, 1.35, 41.6], [2.3, 1.36, 39.94], [0.23, 9.32, 39.41], [2.21, 9.31, 37.76], [0.33, 1.34, 34.51], [2.32, 1.25, 32.88], [0.23, 9.15, 32.35], [2.24, 9.23, 30.75], [4.25, 4.53, 41.6], [6.24, 4.54, 39.94], [4.27, 2.95, 39.41], [6.25, 2.95, 37.76], [4.23, 4.58, 34.59], [6.22, 4.75, 32.94], [4.26, 3.04, 32.48], [6.22, 2.97, 30.79], [0.27, 4.53, 41.6], [2.26, 4.54, 39.94], [0.3, 2.95, 39.41], [2.28, 2.95, 37.76], [0.25, 4.54, 34.59], [2.23, 4.78, 32.96], [0.28, 3.04, 32.42], [2.31, 3.0, 30.82]], "largest_force_eV_per_A": 0.077}, "notes_on_the_results": {"known_limit": "Against measurements of liquid metals on crystals with a gap, this method's works of separation did worse than predicting no change. They are those of ideal, clean faces, and can be many times the measured ones, above all on diamond, SiC and nitrides. Our DFT code often warns that a k-mesh, which is shifted off Γ, lacks the crystal's symmetry. For 107 bulk crystals with that warning, the HSE06 gaps were within 0.1 eV of VASP's. Its effect on the slabs is untested. ", "warnings": ["Y₂SiO₅'s bare levels, and so the dipole, are those of its partly filled plane, and may be far from a real surface's. So may the line-up, where the crystals hardly bond."]}, "run_times": ["structure search with the learned potential PET-MAD and D3 (176 atoms): 509 s on 16 vCPUs (AMD EPYC).", "r²SCAN+rVV10 potentials and edges of a bulk crystal in our DFT code (32 atoms): 22 s on 16 vCPUs (Intel Xeon).", "HSE06 band edges of a bulk crystal in our DFT code (32 atoms): 7 s on 60 vCPUs (AMD EPYC).", "r²SCAN+rVV10 relaxation of a slab in our DFT code, 3 runs (48 to 176 atoms): 31 to 645 s each on 16 vCPUs (AMD EPYC, Intel Xeon).", "r²SCAN+rVV10 single point of a slab in our DFT code, 3 runs (48 to 176 atoms): 72 to 584 s each on 16 vCPUs (AMD EPYC, Intel Xeon)."]}